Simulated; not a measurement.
{"material": "Fd-3m MgSc₂S₄(110) on Fd-3m C(110)", "family": "junctions of semiconductors and insulators", "design": {"substrate": "C", "film": "MgSc2S4", "fit": 1}, "method": "One abrupt interface between two stoichiometric slabs in vacuum, at 0 K, with the film strained to the substrate. Indices are on the axes of each space group's standard setting. Each crystal was relaxed beforehand in r²SCAN+rVV10 in VASP. The learned potential PET-MAD ranked its faces and endings, and with D3 chose the arrangement, and but for magnetic metals and some other magnets set the film's thinning and inner displacements and each slab's far face, which DFT holds as they are. r²SCAN+rVV10 in our DFT code (PAW, 480 eV, dipole correction) relaxed up to 6 Å on each side of the interface, and the same atoms of each slab alone, for up to three pairs of endings. The values are those of the pair with the highest work of separation less the cost of its two cuts, which is the potential's less what the bare slabs gain in DFT. A bare slab of diamond, Si, Ge or SiC is then run again, as a single point, from alternating spins on its atoms that lack a fourth neighbour. If that lowers it by over 0.02 J/m², the joined cell is run from the same start. A cell that spin lowers by over 0.005 J/m², and leaves with a force of over 0.3 eV/Å, is relaxed again with it, and each cell's lowest state counts. That is done for the first pair of endings, and for any other that trails it by less than the first's bare slabs gain plus 0.15 J/m², and their ranking then counts each joined cell's gain too. Band edges are those of the unstrained bulk crystals in HSE06, plus any spin–orbit shift, lined up by the atoms' potentials in each slab's middle, and followed to the interface along any field there.", "check_against_measurements": {"summary": "The valence offsets were compared with published measurements on 103 pairs, whatever face was measured, and the conduction offsets on 40, many of them derived from measured gaps. They were 0.91 and 0.93 eV off (root mean square). Half of the valence offsets were within 0.38 eV, but 19 missed by over 1 eV, and the worst by 3.9 eV. Sorted afterwards, those with a face that is said to be made neutral by a partly filled plane, or with a warning of a field, did no better than predicting no change, and those with a gap of over 6 eV were about 1.2 eV off. The work and the dipole are unchecked. About a fifth of the library was added after this comparison: most of its magnets, ordered alloys and semimetals, every crystal of over 24 atoms, and those with Pr, Nd or a noble gas.", "properties": {"valence offset": {"bar": "missed, with a mean error in a change of 0.92 eV, against a bar of 0.35 and 1.76 for predicting no change", "least_change_taken_as_resolved": "0.95 eV"}, "conduction offset": {"bar": "missed, with a mean error in a change of 0.70 eV, against a bar of 0.35 and 1.42 for predicting no change", "least_change_taken_as_resolved": "0.95 eV"}}}, "known_limit": "Our DFT code often warns that a k-mesh, which is shifted off Γ, lacks the crystal's symmetry. For 107 bulk crystals with that warning, the HSE06 gaps were within 0.1 eV of VASP's. Its effect on the slabs is untested.", "warnings": ["Nothing tests how far the two crystals would react in time, or whether this interface could be grown. Other faces, endings or oxygen contents can give very different values."], "caution": "Some of these results are doubtful; see the notes after them.", "substrate": {"formula": "C", "space_group": "Fd-3m", "lattice_lengths_A": [3.559, 3.559, 3.559], "face": "(110)", "cells_in_the_ending": 1, "outer_planes_before_relaxing": "C₂, C₂ at 1.3 Å, C₂ at 2.5 Å", "hse06_gap_eV": 5.3, "r2scan_rvv10_gap_without_spin_orbit_coupling_eV": 4.34, "spin_orbit_coupling_included": false, "bare_ionisation_energy_eV": 6.65, "bare_electron_affinity_eV": 1.35}, "film": {"formula": "MgSc2S4", "space_group": "Fd-3m", "lattice_lengths_A": [10.634, 10.634, 10.634], "face": "(110)", "cells_in_the_ending": 1, "outer_planes_before_relaxing": "ScS₂, Mg₂Sc₂S₄ at 2.0 Å (the cut goes through a plane of Sc₂S₄, and leaves it partly filled, with ScS₂)", "on_the_relaxed_bare_face": "each element's outermost atom lies at a depth of 0.0 Å for S, 0.4 Å for Sc and 1.5 Å for Mg", "note": "The lattice lengths are the unstrained crystal's, and the bare levels the strained film's.", "hse06_gap_eV": 2.61, "r2scan_rvv10_gap_without_spin_orbit_coupling_eV": 1.96, "spin_orbit_coupling_included": false, "bare_ionisation_energy_eV": 6.5, "bare_electron_affinity_eV": 3.9}, "fit": "1 cell of MgSc₂S₄(110) on 9 of C(110), with [1-10] along [1-1-4], in 80.6 Å² and 286 atoms; the film is strained by +0.4% and +0.4% in the plane and −0.3% along its normal", "values": {"valence_offset_eV": -0.19, "conduction_offset_eV": -2.88, "work_of_separation_J_per_m2": 0.75, "shortest_distance_across_A": 1.85, "interface_dipole_eV": -0.34, "alignment": "staggered (type II), with the lower conduction edge in MgSc₂S₄ and the higher valence edge in C"}, "standard_errors": {}, "definitions": {"valence_offset_eV": "The film's valence edge less the substrate's.", "conduction_offset_eV": "The film's conduction edge less the substrate's.", "work_of_separation_J_per_m2": "The energy to part the interface into two relaxed slabs, with the film still strained.", "shortest_distance_across_A": "The shortest distance between an atom of the substrate and one of the film.", "interface_dipole_eV": "How far joining raises the film's levels against the substrate's, from where a common vacuum level puts them."}, "search": ["the learned potential PET-MAD, with D3's dispersion, relaxed 32 placings, and has a work of separation of 0.91 J/m² for this one", "C ends, before relaxing and in one cell of its face, in C₂, C₂ at 1.3 Å, C₂ at 2.5 Å", "MgSc₂S₄ ends, before relaxing and in one cell of its face, in ScS₂, Mg₂Sc₂S₄ at 2.0 Å (the cut goes through a plane of Sc₂S₄, and leaves it partly filled, with ScS₂)", "the far face of C, away from the interface, is capped with hydrogen, which the count of atoms includes"], "other_endings": [], "bonding": "shortest distance across 1.85 Å (S–C, the film's atom first); contacts within 1.17 times their covalent radii and 0.7 Å of both atoms' shortest: S–C 2.5 per nm² at 1.85–1.87 Å, Sc–C 5.0 per nm² at 2.24–2.58 Å", "structure": {"cell_A": [[2.516, 7.118, 0.0], [-10.066, 3.559, 0.0], [0.0, 0.0, 48.0]], "symbols": "C C C C C C C C C C C C C C C C C C C C C C H H C C C C C C C C C C C C C C C C C C C C C C H H C C C C C C C C C C C C C C C C C C C C C C H H C C C C C C C C C C C C C C C C C C C C C C H H C C C C C C C C C C C C C C C C C C C C C C H H C C C C C C C C C C C C C C C C C C C C C C H H C C C C C C C C C C C C C C C C C C C C C C H H C C C C C C C C C C C C C C C C C C C C C C H H C C C C C C C C C C C C C C C C C C C C C C H H S Sc S Mg Mg Sc Sc S S S S S S Sc Sc S S Mg Mg Sc Sc S S S S S S Sc Sc S S Mg Mg Sc Sc S S S S S S Sc Sc S S Mg Mg Sc Sc S S S S S S Sc Sc S S Mg Mg Sc Sc S S S S S Sc S", "substrate_atoms": 216, "positions_from_the_learned_potential_A": [[-6.29, 6.21, 8.06], [-7.55, 5.36, 8.06], [-7.55, 4.44, 9.29], [-6.29, 3.56, 9.29], [-6.29, 6.23, 10.54], [-7.55, 5.34, 10.54], [-7.55, 4.45, 11.8], [-6.29, 3.56, 11.8], [-6.29, 6.23, 13.06], [-7.55, 5.34, 13.06], [-7.55, 4.45, 14.31], [-6.29, 3.56, 14.31], [-6.29, 6.23, 15.57], [-7.55, 5.34, 15.57], [-7.55, 4.45, 16.83], [-6.29, 3.56, 16.83], [-6.3, 6.23, 18.08], [-7.55, 5.34, 18.09], [-7.55, 4.41, 19.37], [-6.29, 3.58, 19.38], [-6.29, 6.15, 20.49], [-7.56, 5.43, 20.45], [-6.29, 6.81, 7.15], [-7.55, 4.76, 7.15], [-6.29, 9.77, 8.06], [-7.55, 8.91, 8.06], [-7.55, 8.0, 9.29], [-6.29, 7.12, 9.29], [-6.29, 9.79, 10.54], [-7.55, 8.9, 10.54], [-7.55, 8.01, 11.8], [-6.29, 7.12, 11.8], [-6.29, 9.79, 13.06], [-7.55, 8.9, 13.06], [-7.55, 8.01, 14.31], [-6.29, 7.12, 14.31], [-6.29, 9.79, 15.57], [-7.55, 8.9, 15.57], [-7.55, 8.01, 16.83], [-6.29, 7.12, 16.83], [-6.28, 9.79, 18.07], [-7.54, 8.9, 18.09], [-7.55, 8.01, 19.36], [-6.3, 7.16, 19.35], [-6.26, 9.71, 20.51], [-7.54, 8.95, 20.64], [-8.81, 3.25, 7.15], [-7.55, 8.31, 7.15], [-3.77, 6.21, 8.06], [-5.03, 5.36, 8.06], [-5.03, 4.44, 9.29], [-3.78, 3.56, 9.29], [-3.78, 6.23, 10.54], [-5.03, 5.34, 10.54], [-5.03, 4.45, 11.8], [-3.77, 3.56, 11.8], [-3.77, 6.23, 13.06], [-5.03, 5.34, 13.06], [-5.03, 4.45, 14.31], [-3.77, 3.56, 14.31], [-3.77, 6.23, 15.57], [-5.03, 5.34, 15.57], [-5.03, 4.45, 16.83], [-3.77, 3.56, 16.83], [-3.78, 6.23, 18.06], [-5.04, 5.34, 18.08], [-5.04, 4.42, 19.37], [-3.78, 3.59, 19.38], [-3.82, 6.25, 20.51], [-5.05, 5.48, 20.4], [-3.78, 6.81, 7.15], [-5.03, 4.76, 7.15], [-6.29, 2.65, 8.06], [-5.03, 8.91, 8.06], [-5.03, 8.0, 9.29], [-3.78, 7.12, 9.29], [-6.29, 2.67, 10.54], [-5.03, 8.9, 10.54], [-5.03, 8.01, 11.8], [-3.77, 7.12, 11.8], [-6.29, 2.67, 13.06], [-5.03, 8.9, 13.06], [-5.03, 8.01, 14.31], [-3.77, 7.12, 14.31], [-6.29, 2.67, 15.57], [-5.03, 8.9, 15.57], [-5.03, 8.01, 16.83], [-3.77, 7.12, 16.83], [-6.29, 2.67, 18.08], [-5.03, 8.9, 18.08], [-5.03, 8.0, 19.32], [-3.78, 7.13, 19.3], [-6.28, 2.53, 20.44], [-5.03, 8.95, 20.6], [-6.29, 3.25, 7.15], [-5.03, 8.31, 7.15], [-1.26, 6.21, 8.06], [-2.52, 5.36, 8.06], [-2.52, 4.44, 9.29], [-1.26, 3.56, 9.29], [-1.26, 6.23, 10.54], [-2.52, 5.34, 10.54], [-2.52, 4.45, 11.8], [-1.26, 3.56, 11.8], [-1.26, 6.23, 13.06], [-2.52, 5.34, 13.06], [-2.52, 4.45, 14.31], [-1.26, 3.56, 14.31], [-1.26, 6.23, 15.57], [-2.52, 5.34, 15.57], [-2.52, 4.45, 16.83], [-1.26, 3.56, 16.83], [-1.26, 6.22, 18.08], [-2.52, 5.34, 18.09], [-2.53, 4.46, 19.38], [-1.27, 3.62, 19.41], [-1.27, 6.17, 20.51], [-2.56, 5.43, 20.64], [-1.26, 6.81, 7.15], [-2.52, 4.76, 7.15], [-3.77, 2.65, 8.06], [-5.03, 1.8, 8.06], [-2.52, 8.0, 9.29], [-1.26, 7.12, 9.29], [-3.78, 2.67, 10.54], [-2.52, 8.9, 10.54], [-2.52, 8.01, 11.8], [-1.26, 7.12, 11.8], [-3.77, 2.67, 13.06], [-2.52, 8.9, 13.06], [-2.52, 8.01, 14.31], [-1.26, 7.12, 14.31], [-3.77, 2.67, 15.57], [-2.52, 8.9, 15.57], [-2.52, 8.01, 16.83], [-1.26, 7.12, 16.83], [-3.77, 2.67, 18.08], [-5.03, 1.78, 18.09], [-2.52, 7.96, 19.34], [-1.27, 7.11, 19.37], [-3.77, 2.53, 20.42], [-5.03, 1.86, 20.45], [-3.78, 3.25, 7.15], [-2.52, 8.31, 7.15], [-8.81, 6.21, 8.06], [-0.0, 1.8, 8.06], [-0.0, 0.89, 9.29], [-8.81, 3.56, 9.29], [-8.81, 6.23, 10.54], [0.0, 1.78, 10.54], [-0.0, 0.89, 11.8], [-8.81, 3.56, 11.8], [-8.81, 6.23, 13.06], [-0.0, 1.78, 13.06], [0.0, 0.89, 14.31], [-8.81, 3.56, 14.31], [-8.81, 6.23, 15.57], [-0.0, 1.78, 15.57], [-0.0, 0.89, 16.83], [-8.81, 3.56, 16.83], [-8.81, 6.23, 18.09], [-0.0, 1.78, 18.09], [0.0, 0.84, 19.37], [-8.8, 3.55, 19.37], [-8.81, 6.09, 20.43], [-0.01, 1.87, 20.44], [-8.81, 6.81, 7.15], [-0.0, 1.2, 7.15], [1.26, 6.21, 8.06], [-0.0, 5.36, 8.06], [-0.0, 4.44, 9.29], [1.26, 3.56, 9.29], [1.26, 6.23, 10.54], [0.0, 5.34, 10.54], [0.0, 4.45, 11.8], [1.26, 3.56, 11.8], [1.26, 6.23, 13.06], [-0.0, 5.34, 13.06], [0.0, 4.45, 14.31], [1.26, 3.56, 14.31], [1.26, 6.23, 15.57], [-0.0, 5.34, 15.57], [0.0, 4.45, 16.83], [1.26, 3.56, 16.83], [1.26, 6.22, 18.08], [0.0, 5.34, 18.09], [-0.01, 4.43, 19.39], [1.25, 3.6, 19.39], [1.24, 6.14, 20.5], [-0.02, 5.49, 20.5], [1.26, 6.81, 7.15], [-0.0, 4.76, 7.15], [-1.26, 2.65, 8.06], [-2.52, 1.8, 8.06], [-0.0, 8.0, 9.29], [1.26, 7.12, 9.29], [-1.26, 2.67, 10.54], [-2.52, 1.78, 10.54], [0.0, 8.01, 11.8], [1.26, 7.12, 11.8], [-1.26, 2.67, 13.06], [-2.52, 1.78, 13.06], [-0.0, 8.01, 14.31], [1.26, 7.12, 14.31], [-1.26, 2.67, 15.57], [-2.52, 1.78, 15.57], [0.0, 8.01, 16.83], [1.26, 7.12, 16.83], [-1.26, 2.68, 18.1], [-2.51, 1.77, 18.09], [-0.0, 7.95, 19.38], [1.27, 7.11, 19.38], [-1.26, 2.54, 20.43], [-2.52, 1.87, 20.44], [-1.26, 3.25, 7.15], [-2.52, 1.2, 7.15], [-2.54, 6.41, 40.85], [-4.68, 7.16, 40.35], [-7.09, 8.01, 40.53], [-1.06, 5.87, 39.04], [-4.94, 3.24, 38.46], [-8.02, 6.53, 38.69], [-6.89, 9.74, 38.69], [-4.34, 8.99, 38.74], [0.99, 7.23, 38.79], [-5.57, 5.51, 38.74], [-0.32, 3.53, 38.79], [-7.16, 8.03, 36.92], [-8.61, 4.54, 37.15], [-0.98, 1.85, 37.04], [-4.71, 7.16, 36.85], [-2.34, 6.33, 36.83], [-3.41, 2.71, 36.79], [-7.3, 4.07, 35.05], [1.49, 4.98, 35.05], [-1.65, 8.09, 35.05], [-2.9, 4.53, 35.05], [-0.5, 3.56, 35.05], [-5.31, 5.49, 35.05], [0.81, 7.34, 35.05], [-4.11, 8.83, 35.05], [-3.45, 2.72, 33.28], [-2.36, 6.34, 33.27], [-4.79, 7.19, 33.17], [-1.02, 1.86, 33.17], [-8.65, 4.56, 33.07], [-7.23, 8.05, 33.06], [-1.01, 5.85, 31.3], [-4.8, 3.2, 31.3], [-7.94, 6.31, 31.3], [-6.68, 9.87, 31.3], [-4.28, 8.9, 31.3], [0.99, 7.27, 31.3], [-5.48, 5.56, 31.3], [-0.34, 3.49, 31.3], [-7.22, 8.05, 29.53], [-8.65, 4.56, 29.52], [-1.02, 1.85, 29.42], [-4.79, 7.19, 29.42], [-2.36, 6.34, 29.32], [-3.45, 2.72, 29.31], [-7.27, 4.08, 27.59], [1.38, 4.99, 27.66], [-1.63, 8.08, 27.55], [-2.89, 4.52, 27.54], [-0.54, 3.52, 27.54], [-5.28, 5.5, 27.57], [0.8, 7.33, 27.57], [-4.09, 8.85, 27.58], [-3.5, 2.73, 25.72], [-2.33, 6.33, 25.76], [-4.71, 7.21, 25.75], [-1.1, 1.81, 25.6], [-8.68, 4.52, 25.64], [-7.18, 8.11, 25.76], [-0.89, 5.67, 23.79], [-4.66, 3.35, 23.63], [-8.05, 6.44, 24.15], [-6.78, 9.83, 24.03], [-4.24, 8.98, 23.87], [1.01, 7.2, 23.79], [-5.7, 5.54, 24.02], [-0.29, 3.34, 23.86], [-7.37, 8.08, 22.27], [-4.88, 7.15, 22.26], [-2.77, 4.79, 22.36]], "relaxed_positions_A": [[-6.29, 6.21, 8.06], [-7.55, 5.36, 8.06], [-7.55, 4.44, 9.29], [-6.29, 3.56, 9.29], [-6.29, 6.23, 10.54], [-7.55, 5.34, 10.54], [-7.55, 4.45, 11.8], [-6.29, 3.56, 11.8], [-6.29, 6.23, 13.06], [-7.55, 5.34, 13.06], [-7.55, 4.45, 14.31], [-6.29, 3.56, 14.31], [-6.29, 6.23, 15.57], [-7.55, 5.34, 15.57], [-7.55, 4.45, 16.83], [-6.29, 3.56, 16.83], [-6.3, 6.23, 18.09], [-7.55, 5.34, 18.09], [-7.55, 4.4, 19.36], [-6.29, 3.56, 19.37], [-6.3, 6.15, 20.47], [-7.56, 5.41, 20.46], [-6.29, 6.81, 7.15], [-7.55, 4.76, 7.15], [-6.29, 9.77, 8.06], [-7.55, 8.91, 8.06], [-7.55, 8.0, 9.29], [-6.29, 7.12, 9.29], [-6.29, 9.79, 10.54], [-7.55, 8.9, 10.54], [-7.55, 8.01, 11.8], [-6.29, 7.12, 11.8], [-6.29, 9.79, 13.06], [-7.55, 8.9, 13.06], [-7.55, 8.01, 14.31], [-6.29, 7.12, 14.31], [-6.29, 9.79, 15.57], [-7.55, 8.9, 15.57], [-7.55, 8.01, 16.83], [-6.29, 7.12, 16.83], [-6.29, 9.78, 18.07], [-7.55, 8.9, 18.09], [-7.55, 8.02, 19.37], [-6.3, 7.17, 19.35], [-6.25, 9.73, 20.5], [-7.53, 8.97, 20.63], [-8.81, 3.25, 7.15], [-7.55, 8.31, 7.15], [-3.77, 6.21, 8.06], [-5.03, 5.36, 8.06], [-5.03, 4.44, 9.29], [-3.78, 3.56, 9.29], [-3.78, 6.23, 10.54], [-5.03, 5.34, 10.54], [-5.03, 4.45, 11.8], [-3.77, 3.56, 11.8], [-3.77, 6.23, 13.06], [-5.03, 5.34, 13.06], [-5.03, 4.45, 14.31], [-3.77, 3.56, 14.31], [-3.77, 6.23, 15.57], [-5.03, 5.34, 15.57], [-5.03, 4.45, 16.83], [-3.77, 3.56, 16.83], [-3.78, 6.23, 18.08], [-5.04, 5.35, 18.09], [-5.04, 4.42, 19.38], [-3.77, 3.59, 19.38], [-3.82, 6.24, 20.55], [-5.05, 5.47, 20.43], [-3.78, 6.81, 7.15], [-5.03, 4.76, 7.15], [-6.29, 2.65, 8.06], [-5.03, 8.91, 8.06], [-5.03, 8.0, 9.29], [-3.78, 7.12, 9.29], [-6.29, 2.67, 10.54], [-5.03, 8.9, 10.54], [-5.03, 8.01, 11.8], [-3.77, 7.12, 11.8], [-6.29, 2.67, 13.06], [-5.03, 8.9, 13.06], [-5.03, 8.01, 14.31], [-3.77, 7.12, 14.31], [-6.29, 2.67, 15.57], [-5.03, 8.9, 15.57], [-5.03, 8.01, 16.83], [-3.77, 7.12, 16.83], [-6.29, 2.66, 18.08], [-5.03, 8.9, 18.08], [-5.04, 8.02, 19.33], [-3.79, 7.14, 19.33], [-6.27, 2.57, 20.48], [-5.02, 8.92, 20.6], [-6.29, 3.25, 7.15], [-5.03, 8.31, 7.15], [-1.26, 6.21, 8.06], [-2.52, 5.36, 8.06], [-2.52, 4.44, 9.29], [-1.26, 3.56, 9.29], [-1.26, 6.23, 10.54], [-2.52, 5.34, 10.54], [-2.52, 4.45, 11.8], [-1.26, 3.56, 11.8], [-1.26, 6.23, 13.06], [-2.52, 5.34, 13.06], [-2.52, 4.45, 14.31], [-1.26, 3.56, 14.31], [-1.26, 6.23, 15.57], [-2.52, 5.34, 15.57], [-2.52, 4.45, 16.83], [-1.26, 3.56, 16.83], [-1.26, 6.22, 18.08], [-2.52, 5.34, 18.1], [-2.52, 4.46, 19.38], [-1.26, 3.6, 19.39], [-1.26, 6.17, 20.51], [-2.56, 5.4, 20.63], [-1.26, 6.81, 7.15], [-2.52, 4.76, 7.15], [-3.77, 2.65, 8.06], [-5.03, 1.8, 8.06], [-2.52, 8.0, 9.29], [-1.26, 7.12, 9.29], [-3.78, 2.67, 10.54], [-2.52, 8.9, 10.54], [-2.52, 8.01, 11.8], [-1.26, 7.12, 11.8], [-3.77, 2.67, 13.06], [-2.52, 8.9, 13.06], [-2.52, 8.01, 14.31], [-1.26, 7.12, 14.31], [-3.77, 2.67, 15.57], [-2.52, 8.9, 15.57], [-2.52, 8.01, 16.83], [-1.26, 7.12, 16.83], [-3.77, 2.67, 18.09], [-5.03, 1.78, 18.09], [-2.52, 7.97, 19.36], [-1.27, 7.12, 19.36], [-3.76, 2.56, 20.46], [-5.02, 1.86, 20.48], [-3.78, 3.25, 7.15], [-2.52, 8.31, 7.15], [-8.81, 6.21, 8.06], [-0.0, 1.8, 8.06], [-0.0, 0.89, 9.29], [-8.81, 3.56, 9.29], [-8.81, 6.23, 10.54], [0.0, 1.78, 10.54], [0.0, 0.89, 11.8], [-8.81, 3.56, 11.8], [-8.81, 6.23, 13.06], [0.0, 1.78, 13.06], [0.0, 0.89, 14.31], [-8.81, 3.56, 14.31], [-8.81, 6.23, 15.57], [0.0, 1.78, 15.57], [0.0, 0.89, 16.83], [-8.81, 3.56, 16.83], [-8.81, 6.23, 18.09], [-0.0, 1.78, 18.09], [0.0, 0.84, 19.36], [-8.8, 3.55, 19.34], [-8.81, 6.11, 20.46], [-0.0, 1.85, 20.47], [-8.81, 6.81, 7.15], [-0.0, 1.2, 7.15], [1.26, 6.21, 8.06], [-0.0, 5.36, 8.06], [-0.0, 4.44, 9.29], [1.26, 3.56, 9.29], [1.26, 6.23, 10.54], [0.0, 5.34, 10.54], [0.0, 4.45, 11.8], [1.26, 3.56, 11.8], [1.26, 6.23, 13.06], [0.0, 5.34, 13.06], [0.0, 4.45, 14.31], [1.26, 3.56, 14.31], [1.26, 6.23, 15.57], [0.0, 5.34, 15.57], [0.0, 4.45, 16.83], [1.26, 3.56, 16.83], [1.26, 6.22, 18.08], [-0.0, 5.34, 18.09], [-0.01, 4.44, 19.39], [1.26, 3.6, 19.39], [1.24, 6.17, 20.52], [-0.01, 5.45, 20.54], [1.26, 6.81, 7.15], [-0.0, 4.76, 7.15], [-1.26, 2.65, 8.06], [-2.52, 1.8, 8.06], [-0.0, 8.0, 9.29], [1.26, 7.12, 9.29], [-1.26, 2.67, 10.54], [-2.52, 1.78, 10.54], [0.0, 8.01, 11.8], [1.26, 7.12, 11.8], [-1.26, 2.67, 13.06], [-2.52, 1.78, 13.06], [0.0, 8.01, 14.31], [1.26, 7.12, 14.31], [-1.26, 2.67, 15.57], [-2.52, 1.78, 15.57], [0.0, 8.01, 16.83], [1.26, 7.12, 16.83], [-1.26, 2.67, 18.09], [-2.51, 1.78, 18.09], [0.0, 7.96, 19.37], [1.26, 7.11, 19.36], [-1.25, 2.56, 20.46], [-2.51, 1.85, 20.46], [-1.26, 3.25, 7.15], [-2.52, 1.2, 7.15], [-2.48, 6.44, 40.9], [-4.62, 7.19, 40.39], [-7.03, 8.04, 40.57], [-1.0, 5.9, 39.08], [-4.88, 3.27, 38.5], [-7.96, 6.56, 38.73], [-6.83, 9.77, 38.73], [-4.27, 9.02, 38.78], [1.05, 7.25, 38.83], [-5.51, 5.54, 38.79], [-0.26, 3.56, 38.84], [-7.1, 8.06, 36.96], [-8.55, 4.57, 37.19], [-0.92, 1.87, 37.08], [-4.65, 7.19, 36.9], [-2.28, 6.36, 36.87], [-3.35, 2.73, 36.84], [-7.24, 4.1, 35.09], [1.55, 5.01, 35.09], [-1.59, 8.11, 35.09], [-2.84, 4.56, 35.09], [-0.44, 3.59, 35.09], [-5.24, 5.51, 35.09], [0.88, 7.36, 35.09], [-4.05, 8.86, 35.09], [-3.39, 2.74, 33.32], [-2.3, 6.37, 33.32], [-4.73, 7.22, 33.21], [-0.96, 1.88, 33.22], [-8.59, 4.59, 33.11], [-7.16, 8.08, 33.11], [-0.95, 5.88, 31.34], [-4.74, 3.23, 31.34], [-7.88, 6.34, 31.34], [-6.62, 9.9, 31.34], [-4.22, 8.93, 31.34], [1.05, 7.29, 31.34], [-5.42, 5.58, 31.34], [-0.28, 3.52, 31.34], [-7.16, 8.08, 29.57], [-8.59, 4.59, 29.57], [-0.96, 1.88, 29.46], [-4.73, 7.22, 29.47], [-2.3, 6.37, 29.36], [-3.39, 2.74, 29.36], [-7.2, 4.11, 27.62], [1.43, 5.02, 27.69], [-1.57, 8.12, 27.59], [-2.83, 4.55, 27.58], [-0.48, 3.55, 27.59], [-5.22, 5.54, 27.59], [0.86, 7.36, 27.61], [-4.03, 8.88, 27.63], [-3.44, 2.77, 25.76], [-2.26, 6.37, 25.79], [-4.63, 7.26, 25.77], [-1.04, 1.83, 25.63], [-8.62, 4.54, 25.66], [-7.1, 8.15, 25.8], [-0.86, 5.74, 23.81], [-4.55, 3.44, 23.62], [-7.95, 6.46, 24.2], [-6.74, 9.86, 24.05], [-4.17, 9.07, 23.91], [1.07, 7.25, 23.79], [-5.59, 5.62, 24.01], [-0.18, 3.45, 24.02], [-7.33, 8.1, 22.27], [-4.85, 7.3, 22.23], [-2.55, 4.59, 22.29]], "largest_force_eV_per_A": 0.173}, "spins_of_the_dangling_bonds": ["from a start with alternating spins, and in our DFT code's spheres, the 18 atoms with dangling bonds on C's joining face keep 0.26 µB, of both signs, when it's bare, and 0.00 to 0.30 µB, of both signs, in the joined cell", "spin on the dangling bonds of its joining face lowers C's bare slab by 0.34 J/m², once it's relaxed again", "starting the dangling bonds with spin lowers the joined cell by 0.23 J/m², once it's relaxed again"], "notes_on_the_results": {"warnings": ["Alone, the slab of C has states deep in its gap, as a face that isn't fully reconstructed does. Its bare levels, the dipole and the work may therefore be far from a real surface's, and so may the line-up where the crystals hardly bond.", "MgSc₂S₄'s bare levels, and so the dipole, are those of its partly filled plane, and may be far from a real surface's. So may the line-up, where the crystals hardly bond.", "The joined cell has rearranged, moving an atom of S in MgSc₂S₄ by 1.8 Å, and another search could end elsewhere.", "Alone, the slab of MgSc₂S₄ has rearranged, moving an atom of Mg by 1.8 Å. Its bare levels are that slab's, and the work is measured against it.", "The dangling bonds' spins were started only in the collinear ways that the method names, on structures that were found without them. r²SCAN often favours magnetism too much, and the real face may have none."]}, "run_times": ["structure search with the learned potential PET-MAD and D3 (286 atoms): 1,843 s on 16 vCPUs (AMD EPYC).", "r²SCAN+rVV10 potentials and edges of a bulk crystal in our DFT code, 2 runs (2 to 14 atoms): 7 to 10 s each on 16 vCPUs (AMD EPYC).", "HSE06 band edges of a bulk crystal in our DFT code, 2 runs (2 to 14 atoms): 4 to 12 s each on 16 vCPUs (AMD EPYC).", "r²SCAN+rVV10 relaxation of a slab in our DFT code, 3 runs (70 to 286 atoms): 74 to 3,581 s each on 16 vCPUs (AMD EPYC, Intel Xeon).", "r²SCAN+rVV10 single point of a slab in our DFT code, 3 runs (70 to 286 atoms): 53 to 164 s each on 16 vCPUs (AMD EPYC, Intel Xeon).", "r²SCAN+rVV10 single point of a slab, from further starts of its spins, in our DFT code, 4 runs (216 to 286 atoms): 134 to 810 s each on 16 vCPUs (AMD EPYC, Intel Xeon).", "r²SCAN+rVV10 relaxation of a slab, from further starts of its spins, in our DFT code, 4 runs (216 to 286 atoms): 680 to 3,844 s each on 16 vCPUs (Intel Xeon).", "HSE06 band edges of C, at listed points and over the zone, in our DFT code (2 atoms): 6 s on 16 vCPUs (AMD EPYC).", "HSE06 band edges of MgSc₂S₄, at listed points and over the zone, in our DFT code (14 atoms): 20 s on 16 vCPUs (Intel Xeon)."]}